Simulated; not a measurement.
{"formula": "Hf3Ru4Ga", "space_group": "R-3m", "property": "plasma frequency and Fermi velocity", "method": {"name": "r²SCAN", "program": "The DFT code and BoltzTraP2 26.3.1", "known_error": "In our tests on 28 metals, its plasma frequencies missed the measured ones by 13% in the median and were mostly too high, most of all in the magnets Fe and FeSn, at 1.7 and 2.6 times the measured."}, "notes": ["BoltzTraP2 interpolated the bands from 169 irreducible k-points. The sums over the Fermi surface are at 300 K, without spin–orbit coupling. The plasma frequency is Drude's, unscreened. All electrons are taken to have one mean free path λ, which isn't calculated. Correlations that make electrons heavier are left out."], "structure": {"cell": {"a": 4.499, "c": 21.899}, "sites": [["Hf", "3a", 0, 0, 0], ["Hf", "6c", 0, 0, 0.2449], ["Ru", "6c", 0, 0, 0.1237], ["Ru", "6c", 0, 0, 0.3757], ["Ga", "3b", 0, 0, 0.5]], "relaxed_in": "r²SCAN", "starting_structure": "a guess, made by putting other elements into another crystal's structure, and relaxing or resizing it with learned potentials"}, "values": {"plasma_frequency_eV": 4.03, "rms_fermi_velocity_1e5_m_per_s": 4.87, "resistivity_times_mean_free_path_1e-16_ohm_m2": 16.1, "lowest_plasma_frequency_eV": 3.95, "highest_plasma_frequency_eV": 4.18, "resistivity_times_mean_free_path_along_best_axis_1e-16_ohm_m2": 14.9, "resistivity_times_mean_free_path_along_worst_axis_1e-16_ohm_m2": 16.8}, "ground_state": {"method": "r²SCAN", "program": "dft", "energy_above_hull_meV_per_atom": 0, "magnetic_order": "none"}, "notes_on_the_results": {"notes": ["The plasma frequency is 3.95 eV in the ab plane and 4.18 along c, with a root mean square of 4.03. On their own k-mesh, these sums have 0.42 states per eV and atom at the Fermi level.", "The resistivity times λ is 16.8 × 10⁻¹⁶ Ω m² in the ab plane and 14.9 along c, with a harmonic mean of 16.1."]}, "run_times": {"this_property": ["r²SCAN single point with band energies, 2 runs (8 atoms, 392 k-points): 15 s (bands at 88 k-points) and 22 s (bands at 169 k-points) on 4 vCPUs (AMD EPYC).", "r²SCAN single point with band energies (8 atoms, 392 k-points, bands at 320 k-points): 13 s on 16 vCPUs (AMD EPYC).", "BoltzTraP2, band interpolation and Boltzmann transport, 2 runs (8 atoms, 3 bands): 6 s (88 irreducible k-points) and 6 s (169 irreducible k-points) on 4 vCPUs (AMD EPYC).", "Together these used 6.7 vCPU-minutes."]}}